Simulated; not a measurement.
{"material": "P6₃mc CdSe(10-10) on Pnma SrCaGe(001)", "family": "junctions of semiconductors and insulators", "design": {"substrate": "SrCaGe", "film": "CdSe", "fit": 1}, "method": "One abrupt interface between two stoichiometric slabs in vacuum, at 0 K, with the film strained to the substrate. Indices are on the axes of each space group's standard setting. Each crystal was relaxed beforehand in r²SCAN+rVV10 in VASP. The learned potential PET-MAD ranked its faces and endings, and with D3 chose the arrangement, and but for magnetic metals and some other magnets set the film's thinning and inner displacements and each slab's far face, which DFT holds as they are. r²SCAN+rVV10 in our DFT code (PAW, 480 eV, dipole correction) relaxed up to 6 Å on each side of the interface, and the same atoms of each slab alone, for up to three pairs of endings. The values are those of the pair with the highest work of separation less the cost of its two cuts, which is the potential's less what the bare slabs gain in DFT. Band edges are those of the unstrained bulk crystals in HSE06, plus any spin–orbit shift from r²SCAN in VASP, lined up by the atoms' potentials in each slab's middle, and followed to the interface along any field there.", "check_against_measurements": {"summary": "The valence offsets were compared with published measurements on 103 pairs, whatever face was measured, and the conduction offsets on 40, many of them derived from measured gaps. They were 0.91 and 0.93 eV off (root mean square). Half of the valence offsets were within 0.38 eV, but 19 missed by over 1 eV, and the worst by 3.9 eV. Sorted afterwards, those with a face that is said to be made neutral by a partly filled plane, or with a warning of a field, did no better than predicting no change, and those with a gap of over 6 eV were about 1.2 eV off. The work and the dipole are unchecked. About a fifth of the library was added after this comparison: most of its magnets, ordered alloys and semimetals, every crystal of over 24 atoms, and those with Pr, Nd or a noble gas.", "properties": {"valence offset": {"bar": "missed, with a mean error in a change of 0.92 eV, against a bar of 0.35 and 1.76 for predicting no change", "least_change_taken_as_resolved": "0.95 eV"}, "conduction offset": {"bar": "missed, with a mean error in a change of 0.70 eV, against a bar of 0.35 and 1.42 for predicting no change", "least_change_taken_as_resolved": "0.95 eV"}}}, "warnings": ["Nothing tests how far the two crystals would react in time, or whether this interface could be grown. Other faces, endings or oxygen contents can give very different values."], "caution": "Some of these results are doubtful; see the notes after them.", "substrate": {"formula": "SrCaGe", "space_group": "Pnma", "lattice_lengths_A": [8.089, 4.923, 9.116], "face": "(001)", "cells_in_the_ending": 1, "outer_planes_before_relaxing": "Sr, CaGe at 0.8 Å, CaGe at 2.5 Å", "on_the_relaxed_bare_face": "each element's outermost atom lies at a depth of 0.0 Å for Sr, 0.8 Å for Ca and 0.8 Å for Ge", "hse06_gap_eV": 0.86, "r2scan_rvv10_gap_without_spin_orbit_coupling_eV": 0.73, "spin_orbit_coupling_included": true, "bare_ionisation_energy_eV": 2.68, "bare_electron_affinity_eV": 1.82}, "film": {"formula": "CdSe", "space_group": "P6_3mc", "lattice_lengths_A": [4.328, 4.328, 7.049], "face": "(10-10)", "cells_in_the_ending": 1, "outer_planes_before_relaxing": "CdSe, CdSe at 1.2 Å", "on_the_relaxed_bare_face": "each element's outermost atom lies at a depth of 0.0 Å for Se and 0.9 Å for Cd", "note": "The lattice lengths are the unstrained crystal's, and the bare levels the strained film's.", "hse06_gap_eV": 1.46, "r2scan_rvv10_gap_without_spin_orbit_coupling_eV": 1.08, "spin_orbit_coupling_included": true, "bare_ionisation_energy_eV": 6.21, "bare_electron_affinity_eV": 4.76}, "fit": "4 cells of CdSe(10-10) on 3 of SrCaGe(001), with [1-21-3] along [100], in 119.5 Å² and 186 atoms; the film is strained by +1.8% and −3.9% in the plane and +1.3% along its normal", "values": {"valence_offset_eV": -1.66, "conduction_offset_eV": -1.06, "work_of_separation_J_per_m2": 1.13, "shortest_distance_across_A": 2.53, "interface_dipole_eV": 1.88, "alignment": "a broken gap (type III), with the lower conduction edge in CdSe and the higher valence edge in SrCaGe"}, "standard_errors": {"valence_offset_eV": 0.2, "conduction_offset_eV": 0.2, "interface_dipole_eV": 0.2}, "definitions": {"valence_offset_eV": "The film's valence edge less the substrate's.", "conduction_offset_eV": "The film's conduction edge less the substrate's.", "work_of_separation_J_per_m2": "The energy to part the interface into two relaxed slabs, with the film still strained.", "shortest_distance_across_A": "The shortest distance between an atom of the substrate and one of the film.", "interface_dipole_eV": "How far joining raises the film's levels against the substrate's, from where a common vacuum level puts them.", "standard_errors": "Rough allowances for tied endings, a field in a slab, charge in r²SCAN's bands or a semimetal's gap on the k-mesh. They aren't statistical, and leave out the method's own error."}, "search": ["the learned potential PET-MAD, with D3's dispersion, relaxed 32 placings, and has a work of separation of 1.23 J/m² for this one", "SrCaGe ends, before relaxing and in one cell of its face, in Sr, CaGe at 0.8 Å, CaGe at 2.5 Å", "CdSe ends, before relaxing and in one cell of its face, in CdSe, CdSe at 1.2 Å"], "other_endings": [], "bonding": "shortest distance across 2.53 Å (Cd–Ge, the film's atom first); contacts within 1.17 times their covalent radii and 0.7 Å of both atoms' shortest: Cd–Ge 3.3 per nm² at 2.53–3.03 Å, Se–Ca 2.5 per nm² at 2.94–3.35 Å, Se–Sr 6.7 per nm² at 3.03–3.56 Å, Cd–Ca 2.5 per nm² at 3.08–3.53 Å, Cd–Sr 4.2 per nm² at 3.31–3.71 Å", "structure": {"cell_A": [[0.0, 8.089, 0.0], [-14.768, 0.0, 0.0], [0.0, 0.0, 57.6]], "symbols": "Sr Ge Ca Ca Ge Sr Sr Ge Ca Ca Ge Sr Sr Ge Ca Ca Ge Sr Sr Ge Ca Ca Ge Sr Sr Ge Ca Ca Ge Sr Sr Ge Ca Ca Ge Sr Sr Ge Ca Ca Ge Sr Sr Ge Ca Ca Ge Sr Sr Ge Ca Ca Ge Sr Sr Ge Ca Ca Ge Sr Sr Ge Ca Ca Ge Sr Sr Ge Ca Ca Ge Sr Sr Ge Ca Ca Ge Sr Sr Ge Ca Ca Ge Sr Sr Ge Ca Ca Ge Sr Cd Se Cd Se Cd Se Cd Se Cd Se Cd Se Cd Se Cd Se Cd Se Cd Se Cd Se Cd Se Cd Se Cd Se Cd Se Cd Se Cd Se Cd Se Cd Se Cd Se Cd Se Cd Se Cd Se Cd Se Cd Se Cd Se Cd Se Cd Se Cd Se Cd Se Cd Se Cd Se Cd Se Cd Se Cd Se Cd Se Cd Se Cd Se Cd Se Cd Se Cd Se Cd Se Cd Se Cd Se Cd Se Cd Se Cd Se Cd Se", "substrate_atoms": 90, "positions_from_the_learned_potential_A": [[-6.15, 3.72, 6.98], [-8.62, 1.97, 7.81], [-8.62, 7.1, 7.79], [-6.15, 1.13, 9.28], [-6.16, 6.14, 9.41], [-8.62, 3.94, 10.21], [-8.61, 7.97, 11.48], [-6.15, 2.16, 12.17], [-6.15, 5.24, 12.46], [-8.61, 2.85, 13.81], [-8.61, 5.93, 14.1], [-6.15, 0.17, 14.77], [-6.15, 4.22, 16.06], [-8.61, 1.89, 16.72], [-8.61, 6.89, 17.02], [-6.15, 1.19, 18.37], [-6.15, 6.2, 18.66], [-8.61, 3.87, 19.32], [-8.61, 7.91, 20.62], [-6.15, 2.16, 21.28], [-6.15, 5.24, 21.57], [-8.61, 2.85, 22.93], [-8.61, 5.93, 23.22], [-6.23, 0.17, 23.91], [-6.18, 4.15, 25.13], [-8.57, 1.88, 25.83], [-8.57, 6.95, 26.25], [-6.1, 1.14, 27.59], [-6.01, 6.21, 27.56], [-8.56, 3.81, 28.49], [-1.23, 3.72, 6.98], [-3.69, 1.97, 7.81], [-3.7, 7.1, 7.79], [-1.23, 1.13, 9.28], [-1.24, 6.14, 9.41], [-3.69, 3.94, 10.21], [-3.69, 7.97, 11.48], [-1.23, 2.16, 12.17], [-1.23, 5.24, 12.46], [-3.69, 2.85, 13.81], [-3.69, 5.93, 14.1], [-1.23, 0.17, 14.77], [-1.23, 4.22, 16.06], [-3.69, 1.89, 16.72], [-3.69, 6.89, 17.02], [-1.23, 1.19, 18.37], [-1.23, 6.2, 18.66], [-3.69, 3.87, 19.32], [-3.69, 7.91, 20.62], [-1.23, 2.16, 21.28], [-1.23, 5.24, 21.57], [-3.69, 2.85, 22.93], [-3.69, 5.93, 23.22], [-1.21, 0.17, 23.98], [-1.2, 4.11, 25.16], [-3.66, 1.93, 25.85], [-3.72, 7.01, 25.94], [-1.04, 1.05, 27.78], [-1.38, 6.28, 27.38], [-3.62, 4.01, 28.22], [-11.07, 3.72, 6.98], [-13.54, 1.97, 7.81], [-13.54, 7.1, 7.79], [-11.08, 1.13, 9.28], [-11.08, 6.14, 9.41], [-13.54, 3.94, 10.21], [-13.54, 7.97, 11.48], [-11.08, 2.16, 12.17], [-11.08, 5.24, 12.46], [-13.54, 2.85, 13.81], [-13.54, 5.93, 14.1], [-11.08, 0.17, 14.77], [-11.08, 4.22, 16.06], [-13.54, 1.89, 16.72], [-13.54, 6.89, 17.02], [-11.08, 1.19, 18.37], [-11.08, 6.2, 18.66], [-13.54, 3.87, 19.32], [-13.54, 7.91, 20.62], [-11.08, 2.16, 21.28], [-11.08, 5.24, 21.57], [-13.54, 2.85, 22.93], [-13.54, 5.93, 23.22], [-11.02, 0.11, 23.99], [-11.07, 3.94, 25.17], [-13.55, 1.9, 25.93], [-13.56, 6.91, 26.11], [-11.28, 0.88, 27.9], [-11.02, 5.88, 27.39], [-13.69, 4.58, 28.78], [-5.99, 4.0, 49.74], [-7.23, 6.01, 50.62], [-5.7, 7.6, 49.22], [-7.18, 1.79, 49.05], [-7.6, 2.57, 46.55], [-9.02, 4.81, 46.67], [-7.59, 6.57, 45.33], [-8.99, 0.73, 45.3], [-5.74, 3.54, 42.81], [-7.15, 5.78, 42.84], [-5.74, 7.58, 41.53], [-7.14, 1.74, 41.51], [-7.58, 2.53, 39.02], [-8.99, 4.77, 39.05], [-7.59, 6.57, 37.74], [-8.99, 0.73, 37.71], [-5.74, 3.54, 35.22], [-7.15, 5.78, 35.25], [-5.66, 7.48, 33.87], [-7.12, 1.66, 33.96], [-7.72, 2.52, 31.63], [-8.83, 5.05, 31.39], [-7.19, 6.73, 29.9], [-9.11, 0.9, 29.98], [-9.68, 1.97, 49.74], [-10.93, 3.98, 50.62], [-9.4, 5.57, 49.22], [-10.87, 7.86, 49.05], [-11.29, 0.55, 46.55], [-12.71, 2.78, 46.67], [-11.28, 4.54, 45.33], [-12.68, 6.79, 45.3], [-9.43, 1.52, 42.81], [-10.84, 3.76, 42.84], [-9.43, 5.56, 41.53], [-10.84, 7.81, 41.51], [-11.27, 0.5, 39.02], [-12.69, 2.75, 39.05], [-11.28, 4.54, 37.74], [-12.68, 6.79, 37.71], [-9.43, 1.52, 35.22], [-10.84, 3.76, 35.25], [-9.42, 5.56, 33.96], [-10.84, 7.81, 33.91], [-11.27, 0.87, 31.64], [-12.38, 3.27, 31.4], [-10.75, 6.19, 29.9], [-13.16, 7.62, 30.17], [-13.38, 8.04, 49.74], [-14.62, 1.96, 50.62], [-13.09, 3.55, 49.22], [-14.56, 5.83, 49.05], [-0.22, 6.62, 46.55], [-1.63, 0.76, 46.67], [-0.2, 2.52, 45.33], [-1.6, 4.77, 45.3], [-13.12, 7.58, 42.81], [-14.53, 1.74, 42.84], [-13.12, 3.53, 41.53], [-14.53, 5.78, 41.51], [-0.2, 6.57, 39.02], [-1.61, 0.73, 39.05], [-0.2, 2.52, 37.74], [-1.6, 4.77, 37.71], [-13.12, 7.58, 35.22], [-14.53, 1.74, 35.25], [-13.14, 3.62, 34.01], [-14.55, 5.83, 33.91], [-0.55, 6.43, 31.47], [-1.96, 0.56, 31.28], [-14.61, 1.98, 31.23], [-1.5, 4.13, 30.5], [-2.3, 6.02, 49.74], [-3.54, 8.03, 50.62], [-2.01, 1.53, 49.22], [-3.49, 3.81, 49.05], [-3.91, 4.59, 46.55], [-5.32, 6.83, 46.67], [-3.89, 0.5, 45.33], [-5.3, 2.75, 45.3], [-2.04, 5.56, 42.81], [-3.46, 7.8, 42.84], [-2.05, 1.51, 41.53], [-3.45, 3.76, 41.51], [-3.89, 4.55, 39.02], [-5.3, 6.79, 39.05], [-3.89, 0.5, 37.74], [-5.3, 2.75, 37.71], [-2.04, 5.56, 35.22], [-3.46, 7.8, 35.25], [-2.03, 1.4, 33.88], [-3.42, 3.66, 34.02], [-4.12, 4.26, 31.62], [-4.98, 6.75, 31.4], [-3.51, 7.2, 29.06], [-5.62, 2.67, 30.02]], "relaxed_positions_A": [[-6.15, 3.72, 6.98], [-8.62, 1.97, 7.81], [-8.62, 7.1, 7.79], [-6.15, 1.13, 9.28], [-6.16, 6.14, 9.41], [-8.62, 3.94, 10.21], [-8.61, 7.97, 11.48], [-6.15, 2.16, 12.17], [-6.15, 5.24, 12.46], [-8.61, 2.85, 13.81], [-8.61, 5.93, 14.1], [-6.15, 0.17, 14.77], [-6.15, 4.22, 16.06], [-8.61, 1.89, 16.72], [-8.61, 6.89, 17.02], [-6.15, 1.19, 18.37], [-6.15, 6.2, 18.66], [-8.61, 3.87, 19.32], [-8.61, 7.91, 20.62], [-6.15, 2.16, 21.28], [-6.15, 5.24, 21.57], [-8.61, 2.85, 22.93], [-8.61, 5.93, 23.22], [-6.23, 0.17, 23.87], [-6.18, 4.14, 25.13], [-8.58, 1.87, 25.85], [-8.56, 6.93, 26.19], [-6.11, 1.14, 27.6], [-6.02, 6.21, 27.59], [-8.56, 3.82, 28.47], [-1.23, 3.72, 6.98], [-3.69, 1.97, 7.81], [-3.7, 7.1, 7.79], [-1.23, 1.13, 9.28], [-1.24, 6.14, 9.41], [-3.69, 3.94, 10.21], [-3.69, 7.97, 11.48], [-1.23, 2.16, 12.17], [-1.23, 5.24, 12.46], [-3.69, 2.85, 13.81], [-3.69, 5.93, 14.1], [-1.23, 0.17, 14.77], [-1.23, 4.22, 16.06], [-3.69, 1.89, 16.72], [-3.69, 6.89, 17.02], [-1.23, 1.19, 18.37], [-1.23, 6.2, 18.66], [-3.69, 3.87, 19.32], [-3.69, 7.91, 20.62], [-1.23, 2.16, 21.28], [-1.23, 5.24, 21.57], [-3.69, 2.85, 22.93], [-3.69, 5.93, 23.22], [-1.21, 0.17, 23.94], [-1.2, 4.13, 25.16], [-3.63, 1.92, 25.89], [-3.73, 7.01, 25.93], [-1.02, 1.05, 27.73], [-1.37, 6.26, 27.4], [-3.6, 4.01, 28.25], [-11.07, 3.72, 6.98], [-13.54, 1.97, 7.81], [-13.54, 7.1, 7.79], [-11.08, 1.13, 9.28], [-11.08, 6.14, 9.41], [-13.54, 3.94, 10.21], [-13.54, 7.97, 11.48], [-11.08, 2.16, 12.17], [-11.08, 5.24, 12.46], [-13.54, 2.85, 13.81], [-13.54, 5.93, 14.1], [-11.08, 0.17, 14.77], [-11.08, 4.22, 16.06], [-13.54, 1.89, 16.72], [-13.54, 6.89, 17.02], [-11.08, 1.19, 18.37], [-11.08, 6.2, 18.66], [-13.54, 3.87, 19.32], [-13.54, 7.91, 20.62], [-11.08, 2.16, 21.28], [-11.08, 5.24, 21.57], [-13.54, 2.85, 22.93], [-13.54, 5.93, 23.22], [-11.03, 0.13, 23.94], [-11.07, 3.96, 25.16], [-13.51, 1.88, 25.93], [-13.55, 6.92, 26.09], [-11.23, 0.92, 27.83], [-11.0, 5.89, 27.39], [-13.67, 4.62, 28.81], [-6.02, 4.02, 49.77], [-7.26, 6.03, 50.65], [-5.73, 7.62, 49.24], [-7.21, 1.81, 49.08], [-7.63, 2.59, 46.58], [-9.05, 4.83, 46.7], [-7.62, 6.59, 45.36], [-9.02, 0.75, 45.33], [-5.76, 3.56, 42.84], [-7.18, 5.8, 42.87], [-5.77, 7.6, 41.56], [-7.17, 1.76, 41.53], [-7.61, 2.55, 39.05], [-9.02, 4.79, 39.07], [-7.62, 6.59, 37.77], [-9.02, 0.75, 37.74], [-5.76, 3.56, 35.25], [-7.18, 5.8, 35.28], [-5.69, 7.49, 33.86], [-7.15, 1.67, 34.01], [-7.72, 2.53, 31.64], [-8.82, 5.04, 31.42], [-7.17, 6.71, 29.91], [-9.13, 0.9, 30.04], [-9.71, 1.99, 49.77], [-10.96, 4.0, 50.65], [-9.43, 5.59, 49.24], [-10.9, 7.88, 49.08], [-11.32, 0.57, 46.58], [-12.74, 2.8, 46.7], [-11.31, 4.57, 45.36], [-12.71, 6.82, 45.33], [-9.46, 1.54, 42.84], [-10.87, 3.78, 42.87], [-9.46, 5.58, 41.56], [-10.86, 7.83, 41.53], [-11.3, 0.52, 39.05], [-12.72, 2.77, 39.07], [-11.31, 4.57, 37.77], [-12.71, 6.82, 37.74], [-9.46, 1.54, 35.25], [-10.87, 3.78, 35.28], [-9.44, 5.57, 33.95], [-10.87, 7.82, 33.95], [-11.3, 0.84, 31.63], [-12.41, 3.26, 31.45], [-10.68, 6.24, 29.88], [-13.19, 7.63, 30.16], [-13.41, 8.06, 49.77], [-14.65, 1.98, 50.65], [-13.12, 3.57, 49.24], [-14.59, 5.85, 49.08], [-0.25, 6.64, 46.58], [-1.66, 0.78, 46.7], [-0.23, 2.54, 45.36], [-1.63, 4.79, 45.33], [-13.15, 7.6, 42.84], [-14.56, 1.76, 42.87], [-13.15, 3.55, 41.56], [-14.56, 5.8, 41.53], [-0.23, 6.59, 39.05], [-1.64, 0.75, 39.07], [-0.23, 2.54, 37.77], [-1.63, 4.79, 37.74], [-13.15, 7.6, 35.25], [-14.56, 1.76, 35.28], [-13.17, 3.62, 34.0], [-14.58, 5.84, 33.95], [-0.55, 6.48, 31.47], [-2.0, 0.57, 31.35], [-14.66, 2.01, 31.26], [-1.5, 4.18, 30.57], [-2.33, 6.04, 49.77], [-3.57, 8.05, 50.65], [-2.04, 1.55, 49.24], [-3.52, 3.83, 49.08], [-3.94, 4.61, 46.58], [-5.35, 6.85, 46.7], [-3.92, 0.52, 45.36], [-5.33, 2.77, 45.33], [-2.07, 5.58, 42.84], [-3.49, 7.82, 42.87], [-2.08, 1.53, 41.56], [-3.48, 3.78, 41.53], [-3.92, 4.57, 39.05], [-5.33, 6.81, 39.07], [-3.92, 0.52, 37.77], [-5.33, 2.77, 37.74], [-2.07, 5.58, 35.25], [-3.49, 7.82, 35.28], [-2.06, 1.42, 33.88], [-3.45, 3.67, 34.06], [-4.12, 4.29, 31.63], [-4.99, 6.78, 31.44], [-3.54, 7.24, 28.99], [-5.6, 2.65, 30.08]], "largest_force_eV_per_A": 0.021}, "notes_on_the_results": {"warnings": ["In r²SCAN's narrower gaps the two crystals' bands overlap, so charge that passes between them may make the offsets too small.", "The joined cell has rearranged, moving an atom of Cd in CdSe by 1.9 Å, and another search could end elsewhere."]}, "run_times": ["structure search with the learned potential PET-MAD and D3 (186 atoms): 359 s on 16 vCPUs (AMD EPYC).", "r²SCAN+rVV10 potentials and edges of a bulk crystal in our DFT code, 2 runs (4 to 12 atoms): 6 to 16 s each on 16 vCPUs (AMD EPYC).", "HSE06 band edges of a bulk crystal in our DFT code, 2 runs (4 to 12 atoms): 9 to 26 s each on 16 vCPUs (AMD EPYC, Intel Xeon).", "r²SCAN+rVV10 relaxation of a slab in our DFT code, 3 runs (90 to 186 atoms): 113 to 1,516 s each on 16 vCPUs (AMD EPYC, Intel Xeon).", "r²SCAN+rVV10 single point of a slab in our DFT code (186 atoms): 451 s on 60 vCPUs (Intel Xeon).", "r²SCAN+rVV10 single point of a slab in our DFT code, 2 runs (90 to 96 atoms): 97 to 171 s each on 16 vCPUs (AMD EPYC)."]}